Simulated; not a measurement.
{"material": "Pm-3m TiRu(110) on F-43m InP(110)", "family": "metals on semiconductors and insulators", "design": {"substrate": "InP", "film": "TiRu", "fit": 1}, "method": "One abrupt interface between two stoichiometric slabs in vacuum, at 0 K, with the film strained to the substrate. Indices are on the axes of each space group's standard setting. Each crystal was relaxed beforehand in r²SCAN+rVV10 in VASP. The learned potential PET-MAD ranked its faces and endings, and with D3 chose the arrangement, and but for magnetic metals and some other magnets set the film's thinning and inner displacements and each slab's far face, which DFT holds as they are. r²SCAN+rVV10 in our DFT code (PAW, 480 eV, dipole correction) relaxed up to 6 Å on each side of the interface, and the same atoms of each slab alone, for up to three pairs of endings. The values are those of the pair with the highest work of separation less the cost of its two cuts, which is the potential's less what the bare slabs gain in DFT. Band edges are those of the unstrained bulk crystals in HSE06, plus any spin–orbit shift from r²SCAN in VASP, lined up by the atoms' potentials in each slab's middle, and followed to the interface along any field there.", "check_against_measurements": {"summary": "The barriers were compared with published measurements on 249 pairs, whatever face was measured and with a pair's two barriers related by its measured gap, and were 0.45 eV off for electrons and 0.53 for holes (root mean square), with the largest misses on wide gaps. Their differences between two substrates under one metal beat predicting none, though for electrons only narrowly without the gaps of over 5 eV, but those between two metals on one substrate didn't: they were 0.44 eV off against 0.38, though 70% of those measured at 0.2 eV or more had the right sign. The works were compared with those of 62 pairs, mostly from liquid drops on ceramics or glass and then raised by 28% (the median by which the solid metals' calculated surface energies exceed their liquids' measured surface tensions), and were 0.76 J/m² too high on average, most of all on nitrides, SiC and diamond, and their differences were worse than predicting none (1.04 against 0.54 J/m²). The dipole is unchecked. Where two metals' barriers were calculated to differ by 0.65 eV or more, the measured difference was typically a third of that, so a ranking of metals is the calculation's, and may not hold in real contacts. The 25 electron barriers that were calculated at 0.6 eV or less, with 1.5 eV or more for holes, were 0.5 eV too low on average. About a fifth of the library was added after this comparison: most of its magnets, ordered alloys and semimetals, every crystal of over 24 atoms, and those with Pr, Nd or a noble gas. Eleven electron barriers with those metals, seven of them Cr's, were then 0.77 eV off, or 0.43 without Cr on BN, which was 2.2 eV too low. Three more were stopped unfinished.", "properties": {"electron barrier": {"bar": "missed, with an error in a change of substrate of 0.63 eV, against a bar of 0.40 and 1.31 for predicting no change", "least_change_taken_as_resolved": "0.65 eV"}, "hole barrier": {"bar": "missed, with an error in a change of substrate of 0.80 eV, against a bar of 0.40 and 1.71 for predicting no change", "least_change_taken_as_resolved": "0.8 eV"}}, "failed": {"a barrier's change between two metals on one substrate": "an error of 0.44 eV, against a bar of 0.40 and 0.38 for predicting no change", "work of separation": "an error in a change of 1.04 J/m², against a bar of 0.45 and 0.54 for predicting no change"}}, "known_limit": "Against measurements of liquid metals on crystals with a gap, this method's works of separation did worse than predicting no change. They are those of ideal, clean faces, and can be many times the measured ones, above all on diamond, SiC and nitrides. Our DFT code often warns that a k-mesh, which is shifted off Γ, lacks the crystal's symmetry. For 107 bulk crystals with that warning, the HSE06 gaps were within 0.1 eV of VASP's. Its effect on the slabs is untested.", "warnings": ["Nothing tests how far the two crystals would react in time, or whether this interface could be grown. Other faces, endings or oxygen contents can give very different values."], "caution": "Some of these results are doubtful; see the notes after them.", "substrate": {"formula": "InP", "space_group": "F-43m", "lattice_lengths_A": [5.886, 5.886, 5.886], "face": "(110)", "cells_in_the_ending": 1, "outer_planes_before_relaxing": "InP, InP at 2.1 Å", "on_the_relaxed_bare_face": "each element's outermost atom lies at a depth of 0.0 Å for P and 0.7 Å for In", "hse06_gap_eV": 1.38, "r2scan_rvv10_gap_without_spin_orbit_coupling_eV": 1.06, "spin_orbit_coupling_included": true, "bare_ionisation_energy_eV": 5.61, "bare_electron_affinity_eV": 4.23}, "film": {"formula": "TiRu", "space_group": "Pm-3m", "lattice_lengths_A": [3.064, 3.064, 3.064], "face": "(110)", "cells_in_the_ending": 1, "outer_planes_before_relaxing": "TiRu, TiRu at 2.2 Å", "on_the_relaxed_bare_face": "each element's outermost atom lies at a depth of 0.0 Å for Ti and 0.2 Å for Ru", "note": "The lattice lengths are the unstrained crystal's, and the bare levels the strained film's.", "bare_work_function_eV": 4.78}, "fit": "2 cells of TiRu(110) on 1 of InP(110), with [1-10] along [1-10], in 24.5 Å² and 46 atoms; the film is strained by −3.9% and −3.9% in the plane and +3.0% along its normal", "values": {"electron_barrier_eV": -0.03, "hole_barrier_eV": 1.41, "work_of_separation_J_per_m2": 2.65, "shortest_distance_across_A": 2.49, "interface_dipole_eV": 0.58}, "standard_errors": {"electron_barrier_eV": 0.2, "hole_barrier_eV": 0.2, "interface_dipole_eV": 0.2}, "definitions": {"electron_barrier_eV": "The substrate's conduction edge less the Fermi level.", "hole_barrier_eV": "The Fermi level less the substrate's valence edge.", "work_of_separation_J_per_m2": "The energy to part the interface into two relaxed slabs, with the film still strained.", "shortest_distance_across_A": "The shortest distance between an atom of the substrate and one of the film.", "interface_dipole_eV": "How far joining raises the film's levels against the substrate's, from where a common vacuum level puts them.", "standard_errors": "Rough allowances for tied endings, a field in a slab, charge in r²SCAN's bands or a semimetal's gap on the k-mesh. They aren't statistical, and leave out the method's own error."}, "search": ["the learned potential PET-MAD, with D3's dispersion, relaxed 32 placings, and has a work of separation of 2.78 J/m² for this one", "InP ends, before relaxing and in one cell of its face, in InP, InP at 2.1 Å", "TiRu ends, before relaxing and in one cell of its face, in TiRu, TiRu at 2.2 Å"], "other_endings": [], "bonding": "shortest distance across 2.49 Å (Ti–P, the film's atom first); contacts within 1.17 times their covalent radii and 0.7 Å of both atoms' shortest: Ti–P 8.2 per nm² at 2.49–2.54 Å, Ru–In 8.2 per nm² at 2.60–3.03 Å, Ru–P 8.2 per nm² at 2.93–2.94 Å, Ti–In 8.2 per nm² at 3.07 Å", "structure": {"cell_A": [[4.162, 0.0, 0.0], [0.0, 5.886, 0.0], [0.0, 0.0, 48.0]], "symbols": "In P In P In P In P In P In P In P In P In P In P In P Ti Ru Ti Ru Ti Ru Ti Ru Ti Ru Ti Ru Ti Ru Ti Ru Ti Ru Ti Ru Ti Ru Ti Ru", "substrate_atoms": 22, "positions_from_the_learned_potential_A": [[4.16, 5.47, 7.44], [2.08, 4.23, 6.78], [2.08, 2.93, 9.0], [0.0, 1.47, 9.1], [0.0, 5.87, 11.19], [2.08, 4.38, 11.13], [2.08, 2.94, 13.24], [0.0, 1.47, 13.24], [0.0, 0.0, 15.32], [2.08, 4.41, 15.32], [2.08, 2.94, 17.4], [0.0, 1.47, 17.4], [0.0, 0.0, 19.48], [2.08, 4.41, 19.48], [2.08, 2.94, 21.56], [0.0, 1.47, 21.56], [4.16, 5.86, 23.59], [2.08, 4.4, 23.68], [2.08, 2.95, 25.77], [4.16, 1.47, 25.63], [4.15, 0.27, 27.82], [2.07, 4.23, 28.01], [4.15, 5.65, 41.22], [2.07, 1.23, 41.03], [2.07, 5.65, 38.99], [4.15, 1.24, 38.92], [4.15, 5.65, 36.73], [2.07, 1.24, 36.7], [2.07, 5.65, 34.51], [4.15, 1.24, 34.52], [4.15, 5.64, 32.27], [2.07, 1.24, 32.33], [2.07, 5.68, 30.03], [4.15, 1.22, 30.25], [4.15, 2.71, 41.22], [2.07, 4.18, 41.03], [2.07, 2.71, 38.99], [4.15, 4.18, 38.92], [4.15, 2.71, 36.73], [2.07, 4.18, 36.7], [2.07, 2.7, 34.5], [4.15, 4.18, 34.49], [4.15, 2.72, 32.25], [2.07, 4.17, 32.24], [2.07, 2.62, 29.95], [4.15, 4.14, 30.03]], "relaxed_positions_A": [[4.16, 5.47, 7.44], [2.08, 4.23, 6.78], [2.08, 2.93, 9.0], [0.0, 1.47, 9.1], [0.0, 5.87, 11.19], [2.08, 4.38, 11.13], [2.08, 2.94, 13.24], [0.0, 1.47, 13.24], [0.0, 0.0, 15.32], [2.08, 4.41, 15.32], [2.08, 2.94, 17.4], [0.0, 1.47, 17.4], [0.0, 0.0, 19.48], [2.08, 4.41, 19.48], [2.08, 2.94, 21.56], [0.0, 1.47, 21.56], [4.16, 5.86, 23.61], [2.08, 4.4, 23.66], [2.07, 2.95, 25.77], [4.16, 1.48, 25.65], [4.15, 0.27, 27.84], [2.07, 4.21, 28.03], [4.15, 5.65, 41.28], [2.07, 1.24, 41.08], [2.07, 5.65, 39.04], [4.15, 1.24, 38.98], [4.15, 5.65, 36.78], [2.07, 1.24, 36.76], [2.07, 5.65, 34.54], [4.15, 1.23, 34.55], [4.15, 5.65, 32.31], [2.07, 1.23, 32.35], [2.07, 5.67, 30.05], [4.15, 1.21, 30.26], [4.15, 2.71, 41.28], [2.07, 4.18, 41.08], [2.07, 2.71, 39.04], [4.15, 4.18, 38.98], [4.15, 2.71, 36.78], [2.07, 4.18, 36.76], [2.07, 2.71, 34.54], [4.15, 4.18, 34.54], [4.15, 2.72, 32.3], [2.07, 4.17, 32.27], [2.07, 2.62, 30.0], [4.15, 4.13, 30.09]], "largest_force_eV_per_A": 0.009}, "notes_on_the_results": {"warnings": ["The Fermi level has reached r²SCAN's own conduction band, whose carriers hold it back, so the barriers are less sure. The edges are read just behind the relaxed atoms.", "A negative barrier's size isn't reliable, since the edges were corrected after the charge had settled, and the k-mesh misses the band's extremum. It means that there is little or no barrier, and that the other is about the gap."]}, "run_times": ["structure search with the learned potential PET-MAD and D3 (46 atoms): 78 s on 16 vCPUs (AMD EPYC).", "r²SCAN+rVV10 potentials and edges of a bulk crystal in our DFT code (2 atoms): 13 s on 16 vCPUs (Intel Xeon).", "HSE06 band edges of a bulk crystal in our DFT code (2 atoms): 19 s on 16 vCPUs (Intel Xeon).", "r²SCAN+rVV10 relaxation of a slab in our DFT code, 3 runs (22 to 46 atoms): 22 to 118 s each on 16 vCPUs (AMD EPYC).", "r²SCAN+rVV10 single point of a slab in our DFT code, 3 runs (22 to 46 atoms): 19 to 78 s each on 16 vCPUs (AMD EPYC)."]}